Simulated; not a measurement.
{"formula": "TaPd5Ag2", "space_group": "I4/mmm", "property": "orbital make-up of the electronic states", "method": {"name": "r²SCAN, with Löwdin's projections of the states", "program": "our DFT code", "known_error": "In our tests on 61 crystals, our DFT code and VASP agreed within 0.05 eV on a centre and 1 point on a share nine times in ten, but another choice of orbitals often changes a share by 10 to 60% of itself, and typically moves a centre by 0.1 eV, or by 0.3 for an early metal's d and 0.7 for a metal's p."}, "notes": ["Our DFT code projects the states on free atoms' orbitals, made orthogonal by Löwdin's method, and our own script averages over energy, so counts and shares are approximate.", "A shell's centre is the mean energy of the middle 80% of its filled states, over all its element's atoms, and its marks are the means around their 10% and 90% points. Its count includes its share of the bonds, so a formally empty shell has one too.", "Energies are from the Fermi level, and states are counted down to −12 eV, or −17 for Ta 5d. A shell may have gaps between its marks, so its centre is a mean and needn't be a level. Weight in a distant band can pull a mark far out, and the centre too.", "Densities of states are of both spins, and are converged to about 5%, except beside narrow peaks and in dips. Those at the Fermi level are averaged over about 0.1 eV, so beside a steep edge they take in its tail.", "These states are calculated without spin–orbit coupling, which would split Ta 5d."], "caution": "Some of these results are doubtful; see the notes after them.", "structure": {"cell": {"a": 3.995, "c": 15.693}, "sites": [["Ta", "2a", 0, 0, 0], ["Pd", "2b", 0, 0, 0.5], ["Pd", "8g", 0, 0.5, 0.1183], ["Ag", "4e", 0, 0, 0.2532]], "relaxed_in": "r²SCAN", "starting_structure": "a guess, made by putting other elements into another crystal's structure, and relaxing or resizing it with learned potentials"}, "values": {"filled_shells": {"Ta 5d": {"electrons_per_atom": 3.6, "centre_eV": -3.51, "lower_mark_eV": -5.6, "upper_mark_eV": -0.6}, "Pd 4d": {"electrons_per_atom": 9.3, "centre_eV": -3.18, "lower_mark_eV": -5.3, "upper_mark_eV": -1.3}, "Ag 4d": {"electrons_per_atom": 9.9, "centre_eV": -4.52, "lower_mark_eV": -5.8, "upper_mark_eV": -2.7}}, "states_at_the_fermi_level_per_eV_per_atom": 0.34, "mean_states_per_eV_per_atom_in_ranges_from_the_fermi_level": {"−1.5 to 0 eV": 0.66, "−0.3 to 0 eV": 0.43, "0 to 0.3 eV": 0.42, "0 to 1.5 eV": 0.45}, "shares_at_the_fermi_level_percent": {"Pd 4d": 32, "Ta 5d": 21, "Ag 4d": 5, "the rest": 41}, "states_at_the_fermi_level_per_eV_per_atom_of_its_element": {"Ta 5d": 0.59, "Pd 4d": 0.18, "Ag 4d": 0.068}}, "ground_state": {"method": "r²SCAN", "program": "our DFT code", "energy_above_hull_meV_per_atom": 0, "magnetic_order": "none"}, "notes_on_the_results": {"notes": ["Within 1.5 eV of the Fermi level the density of states, per eV and atom and averaged over about 0.1 eV, is highest (1.24) at the lower end of that range. Within 1.5 eV of the Fermi level it is lowest (0.22) at −0.40 eV.", "The rest of the states lies in shells that aren't named, such as most elements' outer s, or in no orbital, as between the atoms. At the Fermi level it is so large that the named shells are a poor description. Most metals' empty p shells aren't projected on, so their neighbours' counts and shares take in part of that weight."]}, "run_times": {"this_property": ["Our DFT code, r²SCAN single point with density of states (8 atoms, 9×9×9 k-mesh, 17×17×17 k-mesh for the density of states): 21 s on 16 vCPUs (AMD EPYC)."]}}